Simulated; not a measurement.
{"formula": "BaCaTa2O7", "space_group": "Immm", "property": "elastic stiffness", "method": {"name": "r²SCAN, from the stresses under strains of about 1% with the atoms relaxed, at 0 K", "program": "dft", "known_error": "In our tests of r²SCAN on semiconductors and insulators without moments, the bulk modulus was typically 6% from the measured one (167 crystals), and the shear modulus 4%, mostly too high (57)."}, "notes": ["The constants are the independent ones, in Voigt's notation, with x along a and y in the plane of a and b.", "The first three moduli are a polycrystal's, as Hill's means of Reuss's and Voigt's bounds, and they give the sound speeds and the Debye temperature. The hydrostatic bulk modulus is a single crystal's, in the limit of zero pressure. The minimum conductivity is Cahill's estimate of what vibrations alone would carry in the same solid fully disordered, at high temperature, and isn't the crystal's.", "An elastically stable crystal can still have unstable vibrations.", "The values leave out spin–orbit coupling.", "The remaining notes are on the crystal's structure and ground state.", "The gap in r²SCAN is typically 20 to 30% too narrow, by our tests."], "structure": {"cell": {"a": 3.967, "b": 7.741, "c": 20.136}, "sites": [["Ba", "4i", 0, 0, 0.2404], ["Ca", "2a", 0, 0, 0], ["Ca", "2d", 0.5, 0, 0.5], ["Ta", "8l", 0, 0.2514, 0.3998], ["O", "4h", 0, 0.1864, 0.5], ["O", "4i", 0, 0, 0.3824], ["O", "4j", 0.5, 0, 0.0709], ["O", "8l", 0, 0.2441, 0.087], ["O", "8l", 0, 0.3029, 0.3094]], "relaxed_in": "r²SCAN", "starting_structure": "a guess, made by putting other elements into another crystal's structure, and relaxing or resizing it with learned potentials"}, "values": {"bulk_modulus_GPa": 140, "shear_modulus_GPa": 75.7, "young_modulus_GPa": 192, "poisson_ratio": 0.27, "elastically_stable": true, "elastic_constants_GPa": {"C11": 345, "C12": 78.2, "C13": 82.2, "C22": 344, "C23": 65.7, "C33": 179, "C44": 70.3, "C55": 41.8, "C66": 81.6}, "density_g_per_cm3": 7.0, "hydrostatic_bulk_modulus_GPa": 133, "bulk_modulus_bounds_GPa": [133, 147], "shear_modulus_bounds_GPa": [69.9, 81.6], "universal_anisotropy_index": 0.94, "bulk_over_shear_modulus": 1.85, "young_moduli_along_x_y_z_GPa": [300, 313, 153], "linear_compressibilities_along_x_y_z_per_TPa": [1.48, 1.75, 4.26], "longitudinal_sound_speed_km_per_s": 5.87, "transverse_sound_speed_km_per_s": 3.29, "mean_sound_speed_km_per_s": 3.66, "debye_temperature_K": 452, "minimum_lattice_thermal_conductivity_W_per_m_K": 1.2}, "ground_state": {"method": "r²SCAN", "program": "dft", "energy_above_hull_meV_per_atom": 0, "magnetic_order": "none"}, "run_times": {"this_property": ["r²SCAN relaxation in a fixed cell for the elastic constants, 7 runs (22 atoms, 60 k-points): from 12 s (3 steps) to 21 s (6 steps) on 16 vCPUs (AMD EPYC), summing to 2.1 min."]}}